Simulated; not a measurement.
{"formula": "EuLuSe2", "space_group": "R-3m", "property": "magnetic ground state among collinear orders", "method": {"name": "r²SCAN", "program": "dft", "known_error": "On compounds whose moments are Eu's in our tests, it told rightly whether a magnet has a net moment or is an antiferromagnet in 40 of 65, gave a net moment to 25 of the 51 antiferromagnets, and gave moments to all 6 that have no magnetic order. Its competing phases and elements may have used any of our builds. Put on one zero, their energies agreed within 0.13 meV per atom in nine of ten, but about one magnetic run in fifty ended in another state."}, "notes": ["The moments are spins alone, and a site's is that within a sphere whose radius is about 0.4 of its atom's shortest bond.", "r²SCAN puts Eu's filled 4f levels too high, which narrows the gap of a compound of divalent Eu or closes it, and its volume can be 5% too small.", "r²SCAN can choose the wrong magnetic order in a metal."], "caution": "Some of these results are doubtful; see the notes after them.", "structure": {"cell": {"a": 4.094, "c": 20.522}, "sites": [["Eu", "3a", 0, 0, 0], ["Lu", "3b", 0, 0, 0.5], ["Se", "6c", 0, 0, 0.2426]], "relaxed_in": "r²SCAN", "starting_structure": "a guess, made by putting other elements into another crystal's structure, and relaxing or resizing it with learned potentials"}, "values": {"magnetic_order": "antiferromagnetic", "kind_of_order_is_decided_in_this_method": false, "net_moment_μB_per_formula_unit": 0.0, "site_moments_μB": {"Eu": [6.85, -6.85]}, "list_of_orders": [{"order": "the ground state's order (spins opposed in none of the Eu–Eu pairs at 4.09 Å, none at 7.09 Å and all at 7.24 Å)", "energy_meV_per_magnetic_atom": -4.3}, {"order": "parallel spins", "energy_meV_per_magnetic_atom": 0}, {"order": "spins opposed in 2/3 of the Eu–Eu pairs at 4.09 Å, 1/3 at 7.09 Å and 1/3 at 7.24 Å", "energy_meV_per_magnetic_atom": 3.5}, {"order": "spins opposed in 2/3 of the Eu–Eu pairs at 4.09 Å, 2/3 at 7.09 Å and 1/3 at 7.24 Å", "energy_meV_per_magnetic_atom": 9.0}]}, "ground_state": {"method": "r²SCAN", "program": "dft", "energy_above_hull_meV_per_atom": 0}, "notes_on_the_results": {"notes": ["By their coarse meshes of k-points, the list's energies can be several meV off.", "The magnetic order is undecided, since the lowest states are too close to rank with confidence. One of them has a net moment of 7.1 μB per formula unit, and the values are for another. Spins are parallel out to 7.09 Å, and opposed in all of the Eu–Eu pairs at 7.24 Å and in none at 8.19 Å. The spins form alternating (001) layers, 6.8 Å apart.", "This is the lowest state found from six collinear starts. The list's distances and energies, per Eu, are from rougher runs with fewer k-points, on the structure relaxed from parallel spins. With the full k-points, and relaxed only where that promised a gain, this state lies 4.0 meV per Eu below parallel spins. Relaxing this order promised next to no gain, so its structure is the one to which the parallel start relaxed. The list leaves out further states, from +10.7 up."]}}